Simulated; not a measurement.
{"formula": "BaPt4Sb6", "space_group": "C2/c", "property": "Bader charges", "method": {"name": "r²SCAN+rVV10, with Bader's analysis of the density", "program": "our DFT code", "known_error": "In our tests on over 100 crystals, our DFT code's and VASP's mean charges of an element differed by 0.01 e in the median, and by about 0.3 e at most, in perchlorates, where our DFT code's match a calculation with all the electrons."}, "notes": ["Sites are numbered by element in the order of the structure's list, and are given only where an element's atoms differ by 0.05 e or more.", "A Bader charge is not an oxidation state: in a salt it's usually smaller, and in an alloy it also counts how the atoms share the space.", "Our own script averages the atoms' charges, and gives any maximum of the density on a bond between two like atoms of a non-metal or metalloid to those atoms.", "The values leave out spin–orbit coupling.", "The remaining notes are on the crystal's structure and ground state.", "The ground state's band edges weren't searched for again with spin–orbit coupling, so its gap with that may be too wide. The ground state's two gaps alone don't show whether spin–orbit coupling has inverted the bands.", "Without spin–orbit coupling, a narrow gap in r²SCAN+rVV10 of a compound of Sb, Te, Hg or Tl can be too wide as well as too narrow."], "values": {"mean_charges_e": {"Ba": 1.42, "Pt": -0.92, "Sb": 0.38}, "charges_of_unlike_sites_e": {"Sb1": 0.35, "Sb2": 0.4, "Sb3": 0.38}, "mean_basin_volumes_Å3": {"Ba": 26.0, "Pt": 25.4, "Sb": 23.7}}, "structure": {"cell": {"a": 9.345, "b": 8.935, "c": 12.933, "beta": 91.26}, "sites": [["Ba", "4e", 0, 0.1001, 0.25], ["Pt", "4a", 0, 0, 0], ["Pt", "4b", 0, 0.5, 0], ["Pt", "8f", 0.215, 0.2095, 0.7506], ["Sb", "8f", 0.1228, 0.4808, 0.6879], ["Sb", "8f", 0.1229, 0.2456, 0.9407], ["Sb", "8f", 0.2483, 0.3809, 0.44]], "relaxed_in": "r²SCAN+rVV10", "starting_structure": "a guess, made by putting other elements into another crystal's structure, and relaxing or resizing it with learned potentials"}, "ground_state": {"method": "r²SCAN+rVV10", "program": "our DFT code", "energy_above_hull_meV_per_atom": 0, "magnetic_order": "none"}, "run_times": {"this_property": ["Our DFT code, r²SCAN+rVV10 single point with Bader charges (22 atoms, 72 k-points): 32 s on 16 vCPUs (Intel Xeon)."]}}